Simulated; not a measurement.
{"property": "local vibrational modes of a defect", "host": "4H-SiC", "formula": "SiC", "defect": "B on a site of Si paired with S on a site of C", "symbol": "B_Si–S_C", "charge": "+1", "space_group_of_the_host": "P6_3mc", "series": ["Local modes of B on a site of Si paired with another defect, in 4H-SiC", "Local modes of B_Si–S_C in 4H-SiC, by charge", "Local modes of B_Si–S_C(+1) across hosts"], "method": "Every value is calculated by DFT, and not measured, in the plane-wave PAW program VASP 6.6.1, and is in the meta-GGA r²SCAN unless it's under another method's name. The cell has 96 sites, on the lattice of r²SCAN in our DFT code, with one mean-value k-point, a cutoff of 500 eV and the PAW files B_GW, C_GW_new, S_GW and Si. Its charge has a uniform background, and its forces no correction for that. Each run began with a rough one in PBEsol, from neutral atoms, whose mismatch in charge can set off a BRMIX warning there. The form and spin that it starts from were the lowest at this charge in HSE06, in a search of many sites, shapes and spins in our DFT code, on an earlier build, in which this charge is stable for some Fermi levels. That leaves out states whose carrier spreads into the host's bands. Such a search misses a lower form in about 4% of cases. r²SCAN relaxed that start, and moved the light atom (B#1) by ±0.02 Å along three axes. The other force constants began as the perfect supercell's in r²SCAN, with guessed springs for new bonds. Those that a local mode needs were then calculated, by further moves along it, until at least 95% of it lay along calculated moves. That analysis is by our own code. To compare methods, the screened hybrid HSE06 and the GGAs PBEsol and RPBE were each set to relax the defect in that cell, and to move one light atom there along its stiffest axis. All keep that one lattice. Each method's own would change its values. There is no dispersion term, spin–orbit coupling, temperature or zero-point expansion of the lattice.", "lab_check": "For modes of heavier atoms, r²SCAN passed a check against 45 measured lines in semiconductors, with none in an oxide. It found no mode for one. Its harmonic values of the rest were 2.0% off on average and 9% at worst, and its changes between defects in one host were 8% off, with the right sign in 269 of the 270 that were over 3%. HSE06 was about 2% off, and PBEsol and RPBE 3 to 4% too low. Over both H and heavier atoms, 45 isotope shifts were 4.6% off. Most of the measured lines were read in abstracts, reviews and tables, and no mode in a gap of the host's bands was among them.", "known_error": "In 95 defects in oxides, nitrides and other crystals with wide gaps, a cell of about twice this size changed local modes by 0.5% on average and 2.6% at most, but for one that relaxed otherwise. A 2×2×2 k-mesh changed those of about 120 defects by 0.2% on average and 3% at most. Harder PAW files at 950 eV changed 115 defects' modes by 0.5% on average and 7% at most. Moving every atom changed three defects' by at most 0.2%. A mode near a band's edge can count as local in one cell and not in another, and one can be missed if it's weakly localised, above all in a gap, or if it lies mostly on a displaced neighbour. Under 1,000 cm⁻¹ HSE06's values, which come from its forces, are now and then rough. ", "definitions": "A local mode here lies outside the perfect crystal's phonon bands (over 1% above their top, or in a gap and 2.5% clear of them), and has at least 30% of its kinetic energy on the light atoms and their neighbours. The defect's other atoms may have modes of their own, which are given apart, and only where they were calculated and lie over 2% above the bands. The point group is that of the atoms within about 3 Å of the defect, to 0.05 Å. Modes that it makes degenerate are given as one, at their mean, since the cell's shape and its k-points can split them, and can lower the point group too. Wavenumbers are harmonic unless they're called anharmonic, and are for each element's commonest isotope. Whether a mode shows in infrared absorption or Raman scattering isn't calculated. A light atom's force constants and own wavenumbers are with every other atom held, along its three principal axes, and aren't lines of a spectrum. Its quartiles are those of the wavenumbers among which its kinetic energy along that axis is shared once all atoms move. Inside the host's bands these are rough, since they rest mostly on the perfect crystal's force constants, and are no sharp lines. A small v is a vacancy.", "structure_in_r²SCAN": {"shape": "One B lies 0.32 Å from a 4-fold site of Si, with 3 C at 1.68 to 1.70 Å and 1 S at 2.07 Å. One S lies on a 4-fold site of C, with 1 B at 2.07 Å and 3 Si at 2.17 to 2.19 Å. Those two atoms are 2.07 Å apart.", "point_group": "Cs", "atoms_Å": {"B#1": "0.000 0.000 0.000", "C#2": "1.204 0.960 -0.682", "C#3": "-0.229 -1.523 -0.683", "C#4": "-0.228 0.130 1.676", "S#5": "-1.692 0.976 -0.698"}, "largest_force_left_eV/Å": 0.009}, "electrons_in_r²SCAN": {"net_spin_μB": 0, "least_gap_within_one_spin_at_the_k_point_eV": 2.93, "energies_of_other_net_spins_above_it_unrelaxed_eV": {"2 μB": 2.9}}, "top_of_the_host's_phonon_bands_in_r²SCAN": "956 cm⁻¹, from the force constants of a perfect cell of 160 sites. Those lack the long-range field of the longest longitudinal optical waves, which may lie higher, or in a gap. Without that field a gap among the optical bands can also close, and a mode in it then isn't listed.", "local_modes": "In r²SCAN none was found about B#1, whose motion is shared among the host's own modes, or only weakly localised.", "light_atoms_in_r²SCAN": [{"atom": "B#1", "neighbours_Å": {"C#2": 1.684, "C#3": 1.685, "C#4": 1.696, "S#5": 2.074}, "principal_axes": [{"axis": "0.51 0.86 0.00", "force_constant_eV/Å²": 19.5, "own_wavenumber_cm⁻¹": 693, "quartiles_cm⁻¹": [550, 640, 810]}, {"axis": "0.29 -0.17 -0.94", "force_constant_eV/Å²": 18.9, "own_wavenumber_cm⁻¹": 683, "quartiles_cm⁻¹": [550, 630, 810]}, {"axis": "0.81 -0.48 0.33", "force_constant_eV/Å²": 12.6, "own_wavenumber_cm⁻¹": 559, "quartiles_cm⁻¹": [500, 530, 610]}]}], "own_wavenumber_of_B#1_along_its_stiffest_axis": {"by_method_cm⁻¹": {"r²SCAN": 693, "HSE06": 714, "PBEsol": 702, "RPBE": 703}, "methods'_range_as_%_of_their_mean": 3.0}, "bonds_by_method_Å": {"mean from B#1 to C#2, C#3 and C#4": {"r²SCAN": 1.689, "HSE06": 1.686, "PBEsol": 1.681, "RPBE": 1.683}}, "host_crystal": {"primitive_cell_Å": ["3.0779 0.0000 0.0000", "-1.5390 2.6655 0.0000", "0.0000 0.0000 10.0772"], "supercell_matrices": {"96 sites": [[4, 2, 0], [-2, 2, 0], [1, 2, 1]]}}, "run_times": ["r²SCAN relaxation, force constants and local modes, in VASP, in the small cell (96 atoms): 3,462 s on 16 vCPUs (AMD EPYC).", "HSE06 relaxation and displacements, in VASP, in the small cell (96 atoms): 547 s on 32 vCPUs (AMD EPYC).", "PBEsol relaxation and displacements, in VASP, in the small cell (96 atoms): 180 s on 16 vCPUs (Intel Xeon).", "RPBE relaxation and displacements, in VASP, in the small cell (96 atoms): 201 s on 16 vCPUs (AMD EPYC).", "r²SCAN single point at another spin, in VASP, in the small cell (96 atoms): 228 s on 16 vCPUs (AMD EPYC)."]}